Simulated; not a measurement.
{"material": "Pnma PtSi(101) on P-62m SrP(10-10)", "family": "metals on semiconductors and insulators", "design": {"substrate": "SrP", "film": "PtSi", "fit": 1}, "method": "One abrupt interface between two stoichiometric slabs in vacuum, at 0 K, with the film strained to the substrate. Indices are on the axes of each space group's standard setting. Each crystal was relaxed beforehand in r²SCAN+rVV10 in VASP. The learned potential PET-MAD ranked its faces and endings, and with D3 chose the arrangement, and but for magnetic metals and some other magnets set the film's thinning and inner displacements and each slab's far face, which DFT holds as they are. r²SCAN+rVV10 in our DFT code (PAW, 480 eV, dipole correction) relaxed up to 6 Å on each side of the interface, and the same atoms of each slab alone, for up to three pairs of endings. The values are those of the pair with the highest work of separation less the cost of its two cuts, which is the potential's less what the bare slabs gain in DFT. Band edges are those of the unstrained bulk crystals in HSE06, plus any spin–orbit shift from r²SCAN in VASP, lined up by the atoms' potentials in each slab's middle, and followed to the interface along any field there.", "check_against_measurements": {"summary": "The barriers were compared with published measurements on 249 pairs, whatever face was measured and with a pair's two barriers related by its measured gap, and were 0.45 eV off for electrons and 0.53 for holes (root mean square), with the largest misses on wide gaps. Their differences between two substrates under one metal beat predicting none, though for electrons only narrowly without the gaps of over 5 eV, but those between two metals on one substrate didn't: they were 0.44 eV off against 0.38, though 70% of those measured at 0.2 eV or more had the right sign. The works were compared with those of 62 pairs, mostly from liquid drops on ceramics or glass and then raised by 28% (the median by which the solid metals' calculated surface energies exceed their liquids' measured surface tensions), and were 0.76 J/m² too high on average, most of all on nitrides, SiC and diamond, and their differences were worse than predicting none (1.04 against 0.54 J/m²). The dipole is unchecked. Where two metals' barriers were calculated to differ by 0.65 eV or more, the measured difference was typically a third of that, so a ranking of metals is the calculation's, and may not hold in real contacts. The 25 electron barriers that were calculated at 0.6 eV or less, with 1.5 eV or more for holes, were 0.5 eV too low on average. About a fifth of the library was added after this comparison: most of its magnets, ordered alloys and semimetals, every crystal of over 24 atoms, and those with Pr, Nd or a noble gas. Eleven electron barriers with those metals, seven of them Cr's, were then 0.77 eV off, or 0.43 without Cr on BN, which was 2.2 eV too low. Three more were stopped unfinished.", "properties": {"electron barrier": {"bar": "missed, with an error in a change of substrate of 0.63 eV, against a bar of 0.40 and 1.31 for predicting no change", "least_change_taken_as_resolved": "0.65 eV"}, "hole barrier": {"bar": "missed, with an error in a change of substrate of 0.80 eV, against a bar of 0.40 and 1.71 for predicting no change", "least_change_taken_as_resolved": "0.8 eV"}}, "failed": {"a barrier's change between two metals on one substrate": "an error of 0.44 eV, against a bar of 0.40 and 0.38 for predicting no change", "work of separation": "an error in a change of 1.04 J/m², against a bar of 0.45 and 0.54 for predicting no change"}}, "known_limit": "Against measurements of liquid metals on crystals with a gap, this method's works of separation did worse than predicting no change. They are those of ideal, clean faces, and can be many times the measured ones, above all on diamond, SiC and nitrides.", "warnings": ["Nothing tests how far the two crystals would react in time, or whether this interface could be grown. Other faces, endings or oxygen contents can give very different values."], "caution": "Some of these results are doubtful; see the notes after them.", "substrate": {"formula": "SrP", "space_group": "P-62m", "lattice_lengths_A": [8.055, 8.055, 6.027], "face": "(10-10)", "cells_in_the_ending": 1, "outer_planes_before_relaxing": "SrP₂, Sr at 0.4 Å, Sr₂P₂ at 2.5 Å", "on_the_relaxed_bare_face": "each element's outermost atom lies at a depth of 0.0 Å for Sr and 0.2 Å for P", "hse06_gap_eV": 1.14, "r2scan_rvv10_gap_without_spin_orbit_coupling_eV": 0.73, "spin_orbit_coupling_included": true, "bare_ionisation_energy_eV": 3.23, "bare_electron_affinity_eV": 2.09}, "film": {"formula": "PtSi", "space_group": "Pnma", "lattice_lengths_A": [5.611, 3.606, 5.932], "face": "(101)", "cells_in_the_ending": 1, "outer_planes_before_relaxing": "Pt₂Si, Si at 0.9 Å, Si at 1.7 Å, Pt₂Si at 2.5 Å", "on_the_relaxed_bare_face": "each element's outermost atom lies at a depth of 0.0 Å for Si and 0.1 Å for Pt", "note": "The lattice lengths are the unstrained crystal's, and the bare levels the strained film's.", "bare_work_function_eV": 5.14}, "fit": "5 cells of PtSi(101) on 3 of SrP(10-10), with [10-1] along [1-210], in 145.6 Å² and 264 atoms; the film is strained by +0.3% and −1.4% in the plane and +0.4% along its normal", "values": {"electron_barrier_eV": 0.56, "hole_barrier_eV": 0.57, "work_of_separation_J_per_m2": 1.89, "shortest_distance_across_A": 2.4, "interface_dipole_eV": 2.48}, "standard_errors": {}, "definitions": {"electron_barrier_eV": "The substrate's conduction edge less the Fermi level.", "hole_barrier_eV": "The Fermi level less the substrate's valence edge.", "work_of_separation_J_per_m2": "The energy to part the interface into two relaxed slabs, with the film still strained.", "shortest_distance_across_A": "The shortest distance between an atom of the substrate and one of the film.", "interface_dipole_eV": "How far joining raises the film's levels against the substrate's, from where a common vacuum level puts them."}, "search": ["the learned potential PET-MAD, with D3's dispersion, relaxed 32 placings, and has a work of separation of 1.99 J/m² for this one", "SrP ends, before relaxing and in one cell of its face, in SrP₂, Sr at 0.4 Å, Sr₂P₂ at 2.5 Å", "PtSi ends, before relaxing and in one cell of its face, in Pt₂Si, Si at 0.9 Å, Si at 1.7 Å, Pt₂Si at 2.5 Å"], "other_endings": [], "bonding": "shortest distance across 2.40 Å (Pt–P, the film's atom first); contacts within 1.17 times their covalent radii and 0.7 Å of both atoms' shortest: Pt–P 4.1 per nm² at 2.40–2.53 Å, Si–Sr 6.2 per nm² at 2.94–3.58 Å, Pt–Sr 6.2 per nm² at 3.00–3.73 Å", "structure": {"cell_A": [[0.0, 8.055, 0.0], [-18.081, 0.0, 0.0], [0.0, 0.0, 51.84]], "symbols": "Sr P P Sr Sr Sr P P Sr P P Sr Sr P P Sr Sr Sr P P Sr P P Sr Sr P P Sr Sr Sr P P Sr P P Sr Sr P P Sr Sr Sr P P Sr P P Sr Sr P P Sr Sr Sr P P Sr P P Sr Sr P P Sr Sr Sr P P Sr P P Sr Sr P P Sr Sr Sr P P Sr P P Sr Sr P P Sr Sr Sr P P Sr P P Sr Sr P P Sr Sr Sr P P Sr P P Sr Sr P P Sr Sr Sr P P Sr P P Sr Sr P P Sr Sr Sr P P Sr P P Sr Sr P P Sr Sr Sr P P Sr P P Sr Pt Pt Si Si Si Si Pt Pt Pt Pt Si Si Si Si Pt Pt Pt Pt Si Si Si Si Pt Pt Pt Pt Si Si Si Si Pt Pt Pt Pt Si Si Si Si Pt Pt Pt Pt Si Si Si Si Pt Pt Pt Pt Si Si Si Si Pt Pt Pt Pt Si Si Si Si Pt Pt Pt Pt Si Si Si Si Pt Pt Pt Pt Si Si Si Si Pt Pt Pt Pt Si Si Si Si Pt Pt Pt Pt Si Si Si Si Pt Pt Pt Pt Si Si Si Si Pt Pt Pt Pt Si Si Si Si Pt Pt Pt Pt Si Si Si Si Pt Pt", "substrate_atoms": 144, "positions_from_the_learned_potential_A": [[-9.04, 5.83, 6.63], [-7.15, 8.03, 6.82], [-10.94, 8.03, 6.82], [-12.05, 2.64, 6.92], [-12.06, 6.46, 9.1], [-9.04, 1.12, 9.02], [-7.91, 4.02, 8.95], [-10.17, 4.03, 8.95], [-12.05, 2.8, 11.17], [-7.18, 0.0, 11.37], [-10.9, 0.0, 11.37], [-9.04, 5.48, 11.56], [-9.04, 1.45, 13.5], [-7.18, 4.03, 13.69], [-10.9, 4.03, 13.69], [-12.05, 6.83, 13.89], [-12.05, 2.45, 16.02], [-9.04, 5.15, 16.02], [-7.92, 8.05, 16.02], [-10.16, 8.05, 16.02], [-12.05, 6.83, 18.14], [-7.18, 4.03, 18.34], [-10.9, 4.03, 18.34], [-9.04, 1.45, 18.53], [-9.04, 5.48, 20.48], [-7.18, 8.05, 20.67], [-10.9, 8.05, 20.67], [-12.05, 2.8, 20.87], [-12.05, 6.48, 22.99], [-9.04, 1.12, 22.99], [-7.92, 4.03, 22.99], [-10.16, 4.03, 22.99], [-12.05, 2.8, 25.12], [-7.18, 0.0, 25.32], [-10.9, 0.0, 25.32], [-9.04, 5.48, 25.51], [-9.04, 1.45, 27.45], [-7.18, 4.03, 27.64], [-10.9, 4.03, 27.64], [-12.06, 6.81, 27.82], [-12.0, 2.41, 29.93], [-8.99, 5.19, 29.98], [-7.89, 8.05, 29.88], [-10.16, 8.03, 29.9], [-12.03, 6.76, 32.02], [-7.14, 4.01, 32.27], [-10.73, 4.01, 32.25], [-9.01, 1.49, 32.34], [-3.01, 5.83, 6.63], [-1.12, 8.03, 6.82], [-4.91, 8.03, 6.82], [-6.03, 2.64, 6.92], [-6.03, 6.46, 9.1], [-3.01, 1.12, 9.02], [-1.88, 4.02, 8.95], [-4.15, 4.03, 8.95], [-6.03, 2.8, 11.17], [-1.15, 0.0, 11.37], [-4.87, 0.0, 11.37], [-3.01, 5.48, 11.56], [-3.01, 1.45, 13.5], [-1.15, 4.03, 13.69], [-4.87, 4.03, 13.69], [-6.03, 6.83, 13.89], [-6.03, 2.45, 16.02], [-3.01, 5.15, 16.02], [-1.89, 8.05, 16.02], [-4.14, 8.05, 16.02], [-6.03, 6.83, 18.14], [-1.15, 4.03, 18.34], [-4.87, 4.03, 18.34], [-3.01, 1.45, 18.53], [-3.01, 5.48, 20.48], [-1.15, 8.05, 20.67], [-4.87, 8.05, 20.67], [-6.03, 2.8, 20.87], [-6.03, 6.48, 22.99], [-3.01, 1.12, 22.99], [-1.89, 4.03, 22.99], [-4.14, 4.03, 22.99], [-6.03, 2.8, 25.12], [-1.15, 0.0, 25.32], [-4.87, 0.0, 25.32], [-3.01, 5.48, 25.51], [-3.01, 1.45, 27.45], [-1.15, 4.03, 27.64], [-4.87, 4.03, 27.64], [-6.03, 6.81, 27.8], [-6.03, 2.42, 29.92], [-3.06, 5.19, 29.98], [-1.9, 8.03, 29.9], [-4.16, 8.05, 29.88], [-6.03, 6.82, 32.06], [-1.33, 4.01, 32.25], [-4.9, 4.01, 32.27], [-3.04, 1.49, 32.34], [-15.07, 5.83, 6.63], [-13.17, 8.03, 6.82], [-16.96, 8.03, 6.82], [-18.08, 2.64, 6.92], [-0.0, 6.46, 9.1], [-15.07, 1.12, 9.02], [-13.93, 4.02, 8.95], [-16.2, 4.03, 8.95], [0.0, 2.8, 11.17], [-13.21, 0.0, 11.37], [-16.93, 0.0, 11.37], [-15.07, 5.48, 11.56], [-15.07, 1.45, 13.5], [-13.21, 4.03, 13.69], [-16.93, 4.03, 13.69], [0.0, 6.83, 13.89], [0.0, 2.45, 16.02], [-15.07, 5.15, 16.02], [-13.95, 8.05, 16.02], [-16.19, 8.05, 16.02], [0.0, 6.83, 18.14], [-13.21, 4.03, 18.34], [-16.93, 4.03, 18.34], [-15.07, 1.45, 18.53], [-15.07, 5.48, 20.48], [-13.21, 8.05, 20.67], [-16.93, 8.05, 20.67], [0.0, 2.8, 20.87], [0.0, 6.48, 22.99], [-15.07, 1.12, 22.99], [-13.95, 4.03, 22.99], [-16.19, 4.03, 22.99], [0.0, 2.8, 25.12], [-13.21, 0.0, 25.32], [-16.93, 0.0, 25.32], [-15.07, 5.48, 25.51], [-15.07, 1.45, 27.45], [-13.21, 4.03, 27.64], [-16.93, 4.03, 27.64], [-18.08, 6.81, 27.82], [-0.06, 2.41, 29.93], [-15.07, 5.17, 30.01], [-13.94, 0.01, 29.94], [-16.2, 0.01, 29.95], [-0.02, 6.76, 32.02], [-12.98, 3.94, 32.29], [-17.15, 3.95, 32.28], [-15.07, 1.7, 32.39], [-2.43, 5.02, 45.1], [-0.61, 0.94, 45.06], [-0.61, 6.59, 45.21], [-0.62, 3.29, 44.5], [-2.42, 1.2, 43.62], [-2.41, 5.9, 42.95], [-2.43, 3.49, 42.68], [-0.6, 7.46, 42.66], [-2.41, 1.11, 41.15], [-0.62, 5.12, 41.09], [-0.61, 2.73, 40.97], [-0.61, 7.47, 40.27], [-2.42, 5.4, 39.5], [-2.43, 2.09, 38.81], [-2.42, 7.75, 38.65], [-0.62, 3.72, 38.64], [-2.43, 5.36, 37.07], [-0.6, 1.42, 37.1], [-0.63, 7.01, 36.91], [-0.58, 3.71, 36.15], [-2.39, 1.65, 35.34], [-2.42, 6.44, 34.67], [-2.29, 4.03, 34.53], [-0.6, 8.0, 34.75], [-6.04, 5.02, 45.1], [-4.23, 0.94, 45.06], [-4.23, 6.59, 45.21], [-4.23, 3.29, 44.5], [-6.04, 1.2, 43.62], [-6.03, 5.9, 42.95], [-6.04, 3.49, 42.68], [-4.22, 7.46, 42.66], [-6.03, 1.11, 41.15], [-4.24, 5.12, 41.09], [-4.23, 2.73, 40.97], [-4.23, 7.47, 40.27], [-6.04, 5.4, 39.5], [-6.03, 2.1, 38.8], [-6.04, 7.76, 38.65], [-4.22, 3.71, 38.62], [-6.03, 5.33, 37.11], [-4.24, 1.43, 37.07], [-4.22, 7.0, 36.94], [-4.18, 3.69, 36.07], [-6.03, 1.63, 35.12], [-6.03, 6.43, 34.96], [-6.03, 4.03, 34.52], [-4.24, 7.98, 34.75], [-9.66, 5.02, 45.1], [-7.85, 0.94, 45.06], [-7.85, 6.59, 45.21], [-7.85, 3.29, 44.5], [-9.65, 1.2, 43.62], [-9.64, 5.9, 42.95], [-9.66, 3.49, 42.68], [-7.83, 7.46, 42.66], [-9.65, 1.11, 41.15], [-7.85, 5.12, 41.09], [-7.84, 2.73, 40.97], [-7.84, 7.47, 40.27], [-9.65, 5.4, 39.5], [-9.64, 2.09, 38.82], [-9.66, 7.75, 38.65], [-7.84, 3.71, 38.62], [-9.64, 5.36, 37.07], [-7.84, 1.42, 37.07], [-7.85, 7.0, 36.94], [-7.89, 3.7, 36.07], [-9.68, 1.65, 35.34], [-9.65, 6.44, 34.67], [-9.78, 4.03, 34.53], [-7.82, 7.98, 34.75], [-13.27, 5.02, 45.1], [-11.46, 0.94, 45.06], [-11.46, 6.59, 45.21], [-11.46, 3.29, 44.5], [-13.27, 1.2, 43.62], [-13.26, 5.9, 42.95], [-13.28, 3.49, 42.68], [-11.45, 7.46, 42.66], [-13.26, 1.11, 41.15], [-11.47, 5.12, 41.09], [-11.46, 2.73, 40.97], [-11.46, 7.47, 40.27], [-13.27, 5.4, 39.5], [-13.26, 2.1, 38.83], [-13.27, 7.75, 38.66], [-11.44, 3.72, 38.65], [-13.26, 5.36, 37.12], [-11.48, 1.42, 37.11], [-11.44, 7.01, 36.91], [-11.49, 3.71, 36.15], [-13.27, 1.65, 35.27], [-13.31, 6.44, 34.87], [-13.33, 4.04, 34.63], [-11.46, 8.0, 34.75], [-16.89, 5.02, 45.1], [-15.08, 0.94, 45.06], [-15.08, 6.59, 45.21], [-15.08, 3.29, 44.5], [-16.89, 1.2, 43.62], [-16.88, 5.9, 42.95], [-16.89, 3.49, 42.68], [-15.07, 7.46, 42.66], [-16.88, 1.11, 41.15], [-15.08, 5.12, 41.09], [-15.07, 2.73, 40.97], [-15.08, 7.47, 40.27], [-16.89, 5.4, 39.5], [-16.89, 2.1, 38.83], [-16.9, 7.75, 38.66], [-15.07, 3.72, 38.67], [-16.89, 5.36, 37.12], [-15.08, 1.41, 37.15], [-15.07, 7.01, 36.98], [-15.07, 3.68, 36.21], [-16.88, 1.65, 35.27], [-16.83, 6.44, 34.87], [-16.81, 4.05, 34.63], [-15.07, 8.0, 34.81]], "relaxed_positions_A": [[-9.04, 5.83, 6.63], [-7.15, 8.03, 6.82], [-10.94, 8.03, 6.82], [-12.05, 2.64, 6.92], [-12.06, 6.46, 9.1], [-9.04, 1.12, 9.02], [-7.91, 4.02, 8.95], [-10.17, 4.03, 8.95], [-12.05, 2.8, 11.17], [-7.18, 0.0, 11.37], [-10.9, 0.0, 11.37], [-9.04, 5.48, 11.56], [-9.04, 1.45, 13.5], [-7.18, 4.03, 13.69], [-10.9, 4.03, 13.69], [-12.05, 6.83, 13.89], [-12.05, 2.45, 16.02], [-9.04, 5.15, 16.02], [-7.92, 8.05, 16.02], [-10.16, 8.05, 16.02], [-12.05, 6.83, 18.14], [-7.18, 4.03, 18.34], [-10.9, 4.03, 18.34], [-9.04, 1.45, 18.53], [-9.04, 5.48, 20.48], [-7.18, 8.05, 20.67], [-10.9, 8.05, 20.67], [-12.05, 2.8, 20.87], [-12.05, 6.48, 22.99], [-9.04, 1.12, 22.99], [-7.92, 4.03, 22.99], [-10.16, 4.03, 22.99], [-12.05, 2.8, 25.12], [-7.18, 0.0, 25.32], [-10.9, 0.0, 25.32], [-9.04, 5.48, 25.51], [-9.04, 1.45, 27.45], [-7.18, 4.03, 27.64], [-10.9, 4.03, 27.64], [-12.06, 6.82, 27.83], [-12.0, 2.41, 29.95], [-8.99, 5.18, 29.96], [-7.9, 8.05, 29.89], [-10.14, 8.02, 29.9], [-12.02, 6.73, 31.99], [-7.14, 4.0, 32.28], [-10.68, 4.03, 32.24], [-9.04, 1.51, 32.33], [-3.01, 5.83, 6.63], [-1.12, 8.03, 6.82], [-4.91, 8.03, 6.82], [-6.03, 2.64, 6.92], [-6.03, 6.46, 9.1], [-3.01, 1.12, 9.02], [-1.88, 4.02, 8.95], [-4.15, 4.03, 8.95], [-6.03, 2.8, 11.17], [-1.15, 0.0, 11.37], [-4.87, 0.0, 11.37], [-3.01, 5.48, 11.56], [-3.01, 1.45, 13.5], [-1.15, 4.03, 13.69], [-4.87, 4.03, 13.69], [-6.03, 6.83, 13.89], [-6.03, 2.45, 16.02], [-3.01, 5.15, 16.02], [-1.89, 8.05, 16.02], [-4.14, 8.05, 16.02], [-6.03, 6.83, 18.14], [-1.15, 4.03, 18.34], [-4.87, 4.03, 18.34], [-3.01, 1.45, 18.53], [-3.01, 5.48, 20.48], [-1.15, 8.05, 20.67], [-4.87, 8.05, 20.67], [-6.03, 2.8, 20.87], [-6.03, 6.48, 22.99], [-3.01, 1.12, 22.99], [-1.89, 4.03, 22.99], [-4.14, 4.03, 22.99], [-6.03, 2.8, 25.12], [-1.15, 0.0, 25.32], [-4.87, 0.0, 25.32], [-3.01, 5.48, 25.51], [-3.01, 1.45, 27.45], [-1.15, 4.03, 27.64], [-4.87, 4.03, 27.64], [-6.03, 6.82, 27.81], [-6.03, 2.4, 29.93], [-3.06, 5.18, 29.96], [-1.91, 8.02, 29.9], [-4.15, 8.05, 29.89], [-6.03, 6.8, 32.04], [-1.38, 4.02, 32.24], [-4.91, 4.0, 32.28], [-3.02, 1.51, 32.33], [-15.07, 5.83, 6.63], [-13.17, 8.03, 6.82], [-16.96, 8.03, 6.82], [-18.08, 2.64, 6.92], [-0.0, 6.46, 9.1], [-15.07, 1.12, 9.02], [-13.93, 4.02, 8.95], [-16.2, 4.03, 8.95], [0.0, 2.8, 11.17], [-13.21, 0.0, 11.37], [-16.93, 0.0, 11.37], [-15.07, 5.48, 11.56], [-15.07, 1.45, 13.5], [-13.21, 4.03, 13.69], [-16.93, 4.03, 13.69], [0.0, 6.83, 13.89], [0.0, 2.45, 16.02], [-15.07, 5.15, 16.02], [-13.95, 8.05, 16.02], [-16.19, 8.05, 16.02], [0.0, 6.83, 18.14], [-13.21, 4.03, 18.34], [-16.93, 4.03, 18.34], [-15.07, 1.45, 18.53], [-15.07, 5.48, 20.48], [-13.21, 8.05, 20.67], [-16.93, 8.05, 20.67], [0.0, 2.8, 20.87], [0.0, 6.48, 22.99], [-15.07, 1.12, 22.99], [-13.95, 4.03, 22.99], [-16.19, 4.03, 22.99], [0.0, 2.8, 25.12], [-13.21, 0.0, 25.32], [-16.93, 0.0, 25.32], [-15.07, 5.48, 25.51], [-15.07, 1.45, 27.45], [-13.21, 4.03, 27.64], [-16.93, 4.03, 27.64], [-18.07, 6.82, 27.83], [-0.06, 2.41, 29.95], [-15.07, 5.17, 30.06], [-13.94, 0.01, 29.97], [-16.19, 0.01, 29.97], [-0.04, 6.73, 31.99], [-12.93, 3.93, 32.31], [-17.2, 3.94, 32.3], [-15.07, 1.75, 32.39], [-2.43, 5.01, 45.11], [-0.61, 0.93, 45.07], [-0.61, 6.58, 45.21], [-0.62, 3.28, 44.51], [-2.42, 1.19, 43.62], [-2.41, 5.89, 42.96], [-2.43, 3.48, 42.68], [-0.6, 7.44, 42.66], [-2.41, 1.1, 41.16], [-0.62, 5.11, 41.1], [-0.61, 2.71, 40.98], [-0.61, 7.46, 40.28], [-2.42, 5.39, 39.51], [-2.41, 2.09, 38.82], [-2.43, 7.76, 38.66], [-0.61, 3.72, 38.62], [-2.42, 5.39, 37.07], [-0.61, 1.37, 37.11], [-0.63, 7.02, 36.89], [-0.59, 3.7, 36.13], [-2.39, 1.68, 35.35], [-2.44, 6.45, 34.64], [-2.35, 4.06, 34.57], [-0.62, 8.0, 34.71], [-6.04, 5.01, 45.11], [-4.23, 0.93, 45.07], [-4.23, 6.58, 45.21], [-4.23, 3.28, 44.51], [-6.04, 1.19, 43.62], [-6.03, 5.89, 42.96], [-6.04, 3.48, 42.68], [-4.22, 7.44, 42.66], [-6.03, 1.1, 41.16], [-4.23, 5.11, 41.1], [-4.22, 2.71, 40.98], [-4.23, 7.46, 40.28], [-6.04, 5.39, 39.51], [-6.03, 2.1, 38.81], [-6.04, 7.76, 38.65], [-4.21, 3.7, 38.62], [-6.03, 5.33, 37.11], [-4.23, 1.38, 37.07], [-4.22, 7.01, 36.93], [-4.2, 3.66, 36.12], [-6.03, 1.66, 35.18], [-6.03, 6.4, 34.95], [-6.03, 4.04, 34.54], [-4.27, 7.95, 34.71], [-9.66, 5.01, 45.11], [-7.85, 0.93, 45.07], [-7.84, 6.58, 45.21], [-7.85, 3.28, 44.51], [-9.65, 1.19, 43.62], [-9.64, 5.89, 42.96], [-9.66, 3.48, 42.68], [-7.83, 7.44, 42.66], [-9.65, 1.1, 41.16], [-7.85, 5.11, 41.1], [-7.84, 2.71, 40.98], [-7.84, 7.46, 40.28], [-9.65, 5.39, 39.51], [-9.65, 2.09, 38.82], [-9.65, 7.76, 38.66], [-7.85, 3.7, 38.62], [-9.64, 5.39, 37.07], [-7.85, 1.38, 37.07], [-7.85, 7.01, 36.93], [-7.87, 3.66, 36.12], [-9.68, 1.68, 35.35], [-9.62, 6.45, 34.64], [-9.71, 4.06, 34.58], [-7.79, 7.95, 34.71], [-13.27, 5.01, 45.11], [-11.46, 0.93, 45.07], [-11.46, 6.58, 45.21], [-11.46, 3.28, 44.51], [-13.27, 1.19, 43.62], [-13.26, 5.89, 42.96], [-13.28, 3.48, 42.68], [-11.45, 7.44, 42.66], [-13.26, 1.1, 41.16], [-11.47, 5.11, 41.1], [-11.46, 2.71, 40.98], [-11.46, 7.46, 40.28], [-13.27, 5.39, 39.51], [-13.26, 2.1, 38.83], [-13.26, 7.76, 38.68], [-11.45, 3.72, 38.62], [-13.25, 5.41, 37.12], [-11.47, 1.37, 37.11], [-11.43, 7.02, 36.89], [-11.48, 3.7, 36.13], [-13.26, 1.69, 35.29], [-13.3, 6.46, 34.85], [-13.35, 4.09, 34.66], [-11.44, 8.0, 34.71], [-16.89, 5.01, 45.11], [-15.08, 0.93, 45.07], [-15.08, 6.58, 45.21], [-15.08, 3.28, 44.51], [-16.88, 1.19, 43.62], [-16.88, 5.89, 42.96], [-16.89, 3.48, 42.68], [-15.07, 7.44, 42.66], [-16.88, 1.1, 41.16], [-15.08, 5.11, 41.1], [-15.07, 2.71, 40.98], [-15.08, 7.46, 40.28], [-16.88, 5.39, 39.51], [-16.89, 2.1, 38.83], [-16.89, 7.76, 38.68], [-15.07, 3.73, 38.65], [-16.89, 5.41, 37.12], [-15.08, 1.39, 37.16], [-15.07, 7.02, 36.98], [-15.07, 3.65, 36.21], [-16.89, 1.69, 35.29], [-16.85, 6.46, 34.86], [-16.8, 4.09, 34.66], [-15.07, 8.01, 34.8]], "largest_force_eV_per_A": 0.027}, "notes_on_the_results": {"warnings": ["The slab of SrP carries a field, by which its levels are put 0.15 eV higher at the interface than in its middle. The values are less sure for that.", "Alone, the slab of SrP has states deep in its gap, as a face that isn't fully reconstructed does. Its bare levels, the dipole and the work may therefore be far from a real surface's, and so may the line-up where the crystals hardly bond."]}, "run_times": ["structure search with the learned potential PET-MAD and D3 (264 atoms): 360 s on 16 vCPUs (Intel Xeon).", "r²SCAN+rVV10 potentials and edges of a bulk crystal in our DFT code (12 atoms): 7 s on 16 vCPUs (AMD EPYC).", "HSE06 band edges of a bulk crystal in our DFT code (12 atoms): 15 s on 16 vCPUs (AMD EPYC).", "r²SCAN+rVV10 relaxation of a slab in our DFT code, 3 runs (120 to 264 atoms): 225 to 3,642 s each on 16 vCPUs (Intel Xeon).", "r²SCAN+rVV10 single point of a slab in our DFT code (264 atoms): 497 s on 60 vCPUs (Intel Xeon).", "r²SCAN+rVV10 single point of a slab in our DFT code, 2 runs (120 to 144 atoms): 119 to 215 s each on 16 vCPUs (Intel Xeon)."]}